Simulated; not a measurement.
{"material": "amorphous Si₈₆Al₁₄ oxynitride with 28% N", "family": "silicate, aluminate and oxynitride glasses", "design": {"Al": 14, "Mg": 0, "Sr": 0, "La": 0, "Y": 0, "Sc": 0, "Ta": 0, "Ti": 0, "nitrogen": 28}, "nominal_atomic_percent": {"Si": 31.93, "Al": 5.2, "O": 45.26, "N": 17.6}, "method": "One small cell of this glass, which a learned potential quenched from the melt. r²SCAN in the DFT code relaxed the atoms without spin, in a cell whose volume the potential had set, and HSE06 was run on the result. A gap lies between a cell's highest filled and lowest empty levels at Γ, so tail and defect states count. The formation energy is from the elements' crystals and O₂ and N₂ molecules, with no correction. The quench is many orders of magnitude faster than any real melt's, and the glass has no hydrogen or pores, so a deposited film may be denser or lighter. This composition may crystallise, unmix or lose nitrogen when it is really melted.", "check_against_measurements": "None of these values has been checked against measurements.", "atoms_in_the_cell": {"Al": 4, "N": 14, "O": 35, "Si": 25}, "shows_crystalline_order": false, "formation_energy_ev_per_atom": -2.283, "r2scan_gap_ev": 4.149, "hse06_gap_ev": 5.128, "relaxation": {"converged": true, "steps": 8, "energy_change_ev": -0.108, "largest_force_left_ev_per_angstrom": 0.023}, "structure_from_the_learned_potential": {"cubic_cell_side_angstrom": 10.038, "positions_angstrom": {"Al": [[0.285, 3.437, 6.475], [5.467, 8.821, 9.679], [7.428, 3.694, 5.514], [2.846, 0.679, 0.218]], "N": [[3.911, 8.871, 6.501], [7.943, 7.648, 2.39], [5.55, 3.05, 9.508], [2.076, 0.937, 6.475], [3.667, 6.475, 6.529], [7.066, 8.498, 8.66], [7.122, 9.736, 4.005], [1.653, 7.764, 8.207], [9.6, 9.507, 7.415], [0.554, 7.388, 5.652], [5.574, 7.3, 4.427], [3.722, 4.929, 4.466], [0.101, 2.308, 7.922], [2.273, 2.546, 4.037]], "O": [[2.954, 2.272, 9.453], [6.855, 3.214, 7.05], [0.495, 7.814, 3.015], [7.026, 0.257, 6.684], [1.145, 9.945, 4.239], [4.479, 1.296, 7.664], [2.559, 9.017, 0.719], [9.526, 9.791, 1.538], [9.105, 1.679, 2.969], [0.724, 5.247, 4.011], [6.407, 4.644, 4.589], [8.176, 3.721, 9.223], [2.32, 4.126, 2.205], [7.588, 6.343, 0.214], [8.008, 1.014, 9.0], [5.654, 8.023, 1.139], [1.701, 1.381, 1.686], [4.175, 2.169, 1.85], [0.158, 7.764, 0.4], [9.059, 4.637, 5.814], [8.242, 6.881, 4.769], [6.658, 5.572, 8.133], [9.69, 2.259, 0.551], [4.023, 3.888, 7.375], [6.712, 1.62, 1.829], [0.022, 2.166, 5.303], [4.201, 7.889, 8.967], [7.127, 2.054, 4.583], [1.344, 0.18, 9.148], [2.873, 7.916, 4.21], [4.806, 0.87, 5.194], [4.844, 0.449, 0.182], [1.782, 4.349, 6.212], [5.869, 5.703, 2.317], [9.029, 6.872, 7.87]], "Si": [[6.744, 3.946, 8.492], [4.17, 2.682, 8.476], [7.583, 6.842, 8.688], [4.095, 7.662, 5.283], [9.655, 6.046, 5.0], [8.989, 2.333, 9.148], [5.343, 5.593, 3.896], [1.431, 8.543, 9.728], [0.002, 1.25, 1.713], [7.568, 1.186, 3.159], [7.219, 7.942, 3.962], [9.489, 8.184, 1.84], [1.373, 1.384, 4.933], [3.322, 7.699, 7.668], [0.168, 7.865, 7.27], [3.352, 4.851, 6.224], [7.933, 9.794, 7.946], [6.418, 0.651, 5.276], [0.77, 0.76, 7.663], [5.441, 1.887, 0.812], [2.701, 2.547, 2.394], [1.296, 8.308, 4.337], [6.699, 6.875, 1.475], [3.772, 0.508, 6.456], [2.151, 4.372, 3.861]]}}, "structure_relaxed_by_dft": {"cubic_cell_side_angstrom": 10.038, "positions_angstrom": {"Al": [[0.316, 3.436, 6.457], [5.463, 8.829, 9.698], [7.43, 3.715, 5.535], [2.831, 0.674, 0.217]], "N": [[3.854, 8.871, 6.443], [7.908, 7.666, 2.36], [5.556, 3.04, 9.49], [2.088, 0.966, 6.485], [3.67, 6.472, 6.549], [7.069, 8.491, 8.676], [7.143, 9.735, 4.025], [1.646, 7.77, 8.214], [9.609, 9.503, 7.431], [0.549, 7.383, 5.662], [5.572, 7.287, 4.401], [3.75, 4.934, 4.462], [0.106, 2.326, 7.917], [2.254, 2.535, 4.027]], "O": [[2.961, 2.274, 9.472], [6.856, 3.204, 7.061], [0.461, 7.809, 3.03], [7.035, 0.266, 6.697], [1.166, 9.925, 4.267], [4.469, 1.241, 7.712], [2.53, 9.026, 0.756], [9.535, 9.796, 1.567], [9.104, 1.715, 2.958], [0.696, 5.26, 3.986], [6.419, 4.667, 4.61], [8.171, 3.723, 9.232], [2.34, 4.168, 2.253], [7.582, 6.315, 0.203], [8.016, 1.019, 8.994], [5.615, 7.952, 1.114], [1.709, 1.411, 1.687], [4.185, 2.229, 1.866], [0.143, 7.771, 0.4], [9.073, 4.638, 5.821], [8.241, 6.882, 4.741], [6.657, 5.565, 8.112], [9.696, 2.247, 0.537], [4.0, 3.85, 7.37], [6.71, 1.62, 1.838], [0.028, 2.144, 5.319], [4.181, 7.996, 8.924], [7.134, 2.062, 4.588], [1.371, 0.182, 9.137], [2.856, 7.846, 4.178], [4.826, 0.9, 5.228], [4.842, 0.458, 0.22], [1.826, 4.321, 6.069], [5.889, 5.661, 2.309], [9.028, 6.852, 7.865]], "Si": [[6.743, 3.949, 8.499], [4.169, 2.656, 8.483], [7.58, 6.836, 8.684], [4.081, 7.637, 5.264], [9.653, 6.053, 4.99], [8.989, 2.341, 9.138], [5.349, 5.579, 3.875], [1.426, 8.539, 9.744], [0.009, 1.261, 1.709], [7.579, 1.199, 3.168], [7.206, 7.941, 3.943], [9.472, 8.181, 1.838], [1.381, 1.373, 4.943], [3.305, 7.726, 7.648], [0.167, 7.859, 7.28], [3.394, 4.85, 6.211], [7.944, 9.78, 7.96], [6.435, 0.663, 5.294], [0.784, 0.77, 7.662], [5.434, 1.906, 0.822], [2.699, 2.59, 2.395], [1.301, 8.286, 4.33], [6.689, 6.841, 1.452], [3.774, 0.503, 6.46], [2.133, 4.372, 3.924]]}}, "run_times": ["a learned potential's quench at 7 K/ps in LAMMPS, 4 melts to a run, 4 runs (399 to 404 atoms): 4,916 to 4,999 s each on 4 vCPUs (AMD EPYC).", "a learned potential's quench of 6 small cells in LAMMPS (81 atoms): 252 s on 4 vCPUs (AMD EPYC).", "r²SCAN relaxation, 6 runs (78 to 81 atoms): 15 to 38 s each on 16 vCPUs (AMD EPYC).", "r²SCAN single point, 6 runs (78 to 81 atoms): 6 to 11 s each on 16 vCPUs (AMD EPYC).", "HSE06 single point, 6 runs (78 to 81 atoms): 13 to 22 s each on 16 vCPUs (AMD EPYC)."]}